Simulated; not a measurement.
{"material": "Cmcm ScGe(010) on Fm-3m GeTe(111)", "family": "metals on semiconductors and insulators", "design": {"substrate": "GeTe Fm-3m", "film": "ScGe", "fit": 1}, "method": "One abrupt interface between two stoichiometric slabs in vacuum, at 0 K, with the film strained to the substrate. Indices are on the axes of each space group's standard setting. Each crystal was relaxed beforehand in r²SCAN+rVV10 in VASP. The learned potential PET-MAD ranked its faces and endings, and with D3 chose the arrangement, and but for magnetic metals and some other magnets set the film's thinning and inner displacements and each slab's far face, which DFT holds as they are. r²SCAN+rVV10 in our DFT code (PAW, 480 eV, dipole correction) relaxed up to 6 Å on each side of the interface, and the same atoms of each slab alone, for up to three pairs of endings. The values are those of the pair with the highest work of separation less the cost of its two cuts, which is the potential's less what the bare slabs gain in DFT. Band edges are those of the unstrained bulk crystals in HSE06, plus any spin–orbit shift from r²SCAN in VASP, lined up by the atoms' potentials in each slab's middle, and followed to the interface along any field there.", "check_against_measurements": {"summary": "The barriers were compared with published measurements on 249 pairs, whatever face was measured and with a pair's two barriers related by its measured gap, and were 0.45 eV off for electrons and 0.53 for holes (root mean square), with the largest misses on wide gaps. Their differences between two substrates under one metal beat predicting none, though for electrons only narrowly without the gaps of over 5 eV, but those between two metals on one substrate didn't: they were 0.44 eV off against 0.38, though 70% of those measured at 0.2 eV or more had the right sign. The works were compared with those of 62 pairs, mostly from liquid drops on ceramics or glass and then raised by 28% (the median by which the solid metals' calculated surface energies exceed their liquids' measured surface tensions), and were 0.76 J/m² too high on average, most of all on nitrides, SiC and diamond, and their differences were worse than predicting none (1.04 against 0.54 J/m²). The dipole is unchecked. Where two metals' barriers were calculated to differ by 0.65 eV or more, the measured difference was typically a third of that, so a ranking of metals is the calculation's, and may not hold in real contacts. The 25 electron barriers that were calculated at 0.6 eV or less, with 1.5 eV or more for holes, were 0.5 eV too low on average. About a fifth of the library was added after this comparison: most of its magnets, ordered alloys and semimetals, every crystal of over 24 atoms, and those with Pr, Nd or a noble gas. Eleven electron barriers with those metals, seven of them Cr's, were then 0.77 eV off, or 0.43 without Cr on BN, which was 2.2 eV too low. Three more were stopped unfinished.", "properties": {"electron barrier": {"bar": "missed, with an error in a change of substrate of 0.63 eV, against a bar of 0.40 and 1.31 for predicting no change", "least_change_taken_as_resolved": "0.65 eV"}, "hole barrier": {"bar": "missed, with an error in a change of substrate of 0.80 eV, against a bar of 0.40 and 1.71 for predicting no change", "least_change_taken_as_resolved": "0.8 eV"}}, "failed": {"a barrier's change between two metals on one substrate": "an error of 0.44 eV, against a bar of 0.40 and 0.38 for predicting no change", "work of separation": "an error in a change of 1.04 J/m², against a bar of 0.45 and 0.54 for predicting no change"}}, "known_limit": "Against measurements of liquid metals on crystals with a gap, this method's works of separation did worse than predicting no change. They are those of ideal, clean faces, and can be many times the measured ones, above all on diamond, SiC and nitrides. Our DFT code often warns that a k-mesh, which is shifted off Γ, lacks the crystal's symmetry. For 107 bulk crystals with that warning, the HSE06 gaps were within 0.1 eV of VASP's. Its effect on the slabs is untested.", "warnings": ["Spin–orbit coupling may close or invert GeTe's gap, which these edges don't allow for, so they may be out by a few tenths of an eV.", "Nothing tests how far the two crystals would react in time, or whether this interface could be grown. Other faces, endings or oxygen contents can give very different values."], "caution": "Some of these results are doubtful; see the notes after them.", "substrate": {"formula": "GeTe", "space_group": "Fm-3m", "lattice_lengths_A": [5.945, 5.945, 5.945], "face": "(111)", "cells_in_the_ending": 2, "outer_planes_before_relaxing": "Ge, Te₂ at 1.7 Å", "on_the_relaxed_bare_face": "each element's outermost atom lies at a depth of 0.0 Å for Ge and 1.3 Å for Te", "hse06_gap_eV": 0.28, "r2scan_rvv10_gap_without_spin_orbit_coupling_eV": 0.12, "spin_orbit_coupling_included": true, "bare_ionisation_energy_eV": 4.45, "bare_electron_affinity_eV": 4.17}, "film": {"formula": "ScGe", "space_group": "Cmcm", "lattice_lengths_A": [4.009, 10.064, 3.758], "face": "(010)", "cells_in_the_ending": 1, "outer_planes_before_relaxing": "Sc, Ge at 0.5 Å, Ge at 2.3 Å, Sc at 2.7 Å", "on_the_relaxed_bare_face": "each element's outermost atom lies at a depth of 0.0 Å for Sc and 0.2 Å for Ge", "note": "The lattice lengths are the unstrained crystal's, and the bare levels the strained film's.", "bare_work_function_eV": 2.87}, "fit": "2 cells of ScGe(010) on 2 of GeTe(111), with [100] along [10-1], in 30.6 Å² and 52 atoms; the film is strained by +4.9% and −3.1% in the plane and −0.4% along its normal", "values": {"electron_barrier_eV": 0.17, "hole_barrier_eV": 0.11, "work_of_separation_J_per_m2": 1.17, "shortest_distance_across_A": 2.48, "interface_dipole_eV": -1.48}, "standard_errors": {"electron_barrier_eV": 0.2, "hole_barrier_eV": 0.2, "interface_dipole_eV": 0.2}, "definitions": {"electron_barrier_eV": "The substrate's conduction edge less the Fermi level.", "hole_barrier_eV": "The Fermi level less the substrate's valence edge.", "work_of_separation_J_per_m2": "The energy to part the interface into two relaxed slabs, with the film still strained.", "shortest_distance_across_A": "The shortest distance between an atom of the substrate and one of the film.", "interface_dipole_eV": "How far joining raises the film's levels against the substrate's, from where a common vacuum level puts them.", "standard_errors": "Rough allowances for tied endings, a field in a slab, charge in r²SCAN's bands or a semimetal's gap on the k-mesh. They aren't statistical, and leave out the method's own error."}, "search": ["the learned potential PET-MAD, with D3's dispersion, relaxed 32 placings, and has a work of separation of 1.35 J/m² for this one", "GeTe(111) is made neutral by a partly filled outer plane, and ends, before relaxing and in 2 cells of its face, in Ge, Te₂ at 1.7 Å", "ScGe ends, before relaxing and in one cell of its face, in Sc, Ge at 0.5 Å, Ge at 2.3 Å, Sc at 2.7 Å"], "other_endings": [], "bonding": "shortest distance across 2.48 Å (Ge–Ge, the film's atom first); contacts within 1.17 times their covalent radii and 0.7 Å of both atoms' shortest: Ge–Ge 3.3 per nm² at 2.48 Å, Sc–Ge 6.5 per nm² at 2.80–2.81 Å, Sc–Te 9.8 per nm² at 3.09–3.16 Å", "structure": {"cell_A": [[4.204, 0.0, 0.0], [0.0, 7.281, 0.0], [0.0, 0.0, 51.2]], "symbols": "Ge Te Te Ge Ge Te Te Ge Ge Te Te Ge Ge Te Te Ge Ge Te Te Ge Ge Te Te Ge Ge Te Te Ge Sc Ge Ge Sc Sc Ge Ge Sc Sc Ge Ge Sc Sc Ge Ge Sc Sc Ge Ge Sc Sc Ge Ge Sc", "substrate_atoms": 28, "positions_from_the_learned_potential_A": [[2.12, 6.06, 6.74], [0.01, 4.82, 8.11], [2.11, 1.15, 8.13], [0.01, 0.04, 9.66], [2.11, 3.71, 10.18], [2.1, 6.01, 11.73], [0.0, 2.41, 11.65], [2.1, 1.21, 13.41], [4.2, 4.85, 13.41], [0.0, 7.28, 15.13], [2.1, 3.64, 15.13], [0.0, 2.43, 16.85], [2.1, 6.07, 16.85], [2.1, 1.21, 18.56], [4.2, 4.85, 18.56], [2.1, 3.64, 20.28], [0.0, 7.28, 20.28], [0.0, 2.43, 21.99], [2.1, 6.07, 21.99], [0.0, 4.85, 23.71], [2.1, 1.21, 23.71], [2.1, 3.62, 25.55], [4.2, 0.02, 25.42], [2.09, 6.03, 27.11], [4.2, 2.47, 27.15], [4.2, 5.02, 28.82], [2.1, 0.96, 29.22], [2.09, 3.38, 30.23], [4.2, 2.51, 44.46], [2.1, 0.69, 44.25], [2.1, 2.51, 42.37], [0.0, 0.68, 41.9], [2.1, 2.51, 39.62], [4.2, 0.69, 39.17], [4.2, 2.51, 37.36], [2.1, 0.69, 36.91], [4.2, 2.5, 34.61], [2.1, 0.63, 34.25], [2.1, 2.44, 32.58], [4.2, 0.79, 31.47], [4.2, 6.15, 44.46], [2.1, 4.33, 44.25], [2.1, 6.15, 42.37], [0.0, 4.32, 41.9], [2.1, 6.15, 39.62], [4.2, 4.33, 39.17], [4.2, 6.15, 37.36], [2.1, 4.33, 36.91], [0.0, 6.17, 34.57], [2.1, 4.38, 34.16], [2.1, 6.22, 32.32], [4.2, 4.37, 31.83]], "relaxed_positions_A": [[2.12, 6.06, 6.74], [0.01, 4.82, 8.11], [2.11, 1.15, 8.13], [0.01, 0.04, 9.66], [2.11, 3.71, 10.18], [2.1, 6.01, 11.73], [0.0, 2.41, 11.65], [2.1, 1.21, 13.41], [4.2, 4.85, 13.41], [0.0, 7.28, 15.13], [2.1, 3.64, 15.13], [0.0, 2.43, 16.85], [2.1, 6.07, 16.85], [2.1, 1.21, 18.56], [4.2, 4.85, 18.56], [2.1, 3.64, 20.28], [0.0, 7.28, 20.28], [0.0, 2.43, 21.99], [2.1, 6.07, 21.99], [0.0, 4.85, 23.71], [2.1, 1.21, 23.71], [2.1, 3.62, 25.5], [4.2, 0.01, 25.37], [2.1, 6.02, 27.11], [4.2, 2.51, 27.17], [4.2, 4.96, 28.76], [2.11, 0.98, 29.13], [2.1, 3.31, 30.32], [4.2, 2.57, 44.52], [2.1, 0.74, 44.31], [2.1, 2.56, 42.43], [-0.0, 0.74, 41.96], [2.1, 2.56, 39.68], [4.2, 0.75, 39.23], [4.2, 2.57, 37.42], [2.1, 0.74, 36.97], [4.2, 2.55, 34.66], [2.1, 0.66, 34.31], [2.1, 2.46, 32.64], [4.2, 0.87, 31.48], [4.2, 6.21, 44.52], [2.1, 4.38, 44.31], [2.1, 6.2, 42.43], [-0.0, 4.38, 41.96], [2.1, 6.21, 39.68], [4.2, 4.39, 39.23], [4.2, 6.21, 37.42], [2.1, 4.38, 36.97], [-0.0, 6.21, 34.64], [2.1, 4.43, 34.19], [2.1, 6.29, 32.34], [4.2, 4.42, 31.8]], "largest_force_eV_per_A": 0.049}, "notes_on_the_results": {"warnings": ["GeTe's bare levels, and so the dipole, are those of its partly filled plane, and may be far from a real surface's. So may the line-up, where the crystals hardly bond.", "The Fermi level has reached r²SCAN's own valence band, whose carriers hold it back, so the barriers are less sure. The edges are read just behind the relaxed atoms."]}, "run_times": ["structure search with the learned potential PET-MAD and D3 (52 atoms): 113 s on 16 vCPUs (Intel Xeon).", "r²SCAN+rVV10 potentials and edges of a bulk crystal in our DFT code (2 atoms): 3 s on 16 vCPUs (AMD EPYC).", "HSE06 band edges of a bulk crystal in our DFT code (2 atoms): 5 s on 16 vCPUs (AMD EPYC).", "r²SCAN+rVV10 relaxation of a slab in our DFT code, 3 runs (24 to 52 atoms): 15 to 109 s each on 16 vCPUs (AMD EPYC, Intel Xeon).", "r²SCAN+rVV10 single point of a slab in our DFT code, 3 runs (24 to 52 atoms): 30 to 105 s each on 16 vCPUs (AMD EPYC, Intel Xeon)."]}